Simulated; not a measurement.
{"title": "Ordered monolayers of R–SH (R = butyl) on bare W(110)", "method": "Plane-wave PAW DFT in VASP 6.6.1, at 0 K with no vibrations. rev-vdW-DF2 relaxed the structures, and r²SCAN+rVV10, optB88-vdW and BEEF-vdW are single points on those. The three vdW-DFs use VASP's recommended PAW datasets at 500 eV, and r²SCAN+rVV10 harder ones at 600 eV. The single points have real-space projectors, a dipole correction and on a metal a finer mesh of k-points than the relaxations. Smearing is Gaussian, of 0.15 eV on a metal and otherwise 0.03, and energies are extrapolated to none. At each density, rigid molecules with extended chains were packed from random starts, the learned potential PET-MAD-S with D3 relaxed and varied the best of those, and DFT relaxed the lowest few. The free molecule is the lowest of up to four conformers, with its chain extended.", "known_errors": "This kind of calculation missed our marks against measured monolayers, each of which was compared at its measured density, or else at the one with the lowest energy per molecule. For 33 layers the change of work function was off by 0.5 to 0.6 eV (69 to 87%, by the functional), mostly too negative, which is about as poor as guessing one value. Only 8 of those were measured from a clean face, and there rev-vdW-DF2 was off by 0.4 eV (56%). The tilts of 22 were off by 23° (109%), mostly too large. The thicknesses of 13 were off by 18%, and the densities of 18 by 19%, both mostly too small. The energies are unchecked. A second, harder search of 55 random layers found a packing over 0.1 eV lower for 3 of them, by up to 0.3 eV (16%). It moved their changes of work function, which depend strongly on the packing, by about 0.14 eV (12%) on average, and by up to 1.6 eV. Finer k-points moved 16 layers' energies by at most 0.02 eV (0.3% on average). The layer is a perfect crystal with at most three molecules in its cell, on a flat face. So small a cell can space the heads unevenly, which overstates a layer's crowding. A real layer has disordered chains, domains and pinholes, and may rebuild the face, as thiolates do on Cu, Ag and Au by binding adatoms. The search started from the stated form of the head, with acidic protons free to move, so another form may be lower. No barrier to forming the layer, or to its falling apart, was calculated. The energies leave out the entropy that a gas loses on binding, and any solvent, so they don't by themselves say which density forms. ", "face": {"name": "bare W(110)", "made": "The slab was cut from the bulk crystal, with 4 atomic layers. The lowest 2 are held at the bulk's places. It keeps the lattice constants of r²SCAN+rVV10, and was relaxed again in each layer's own cell."}, "molecule": {"formula": "C₄H₁₀S", "smiles": "SCCCC", "R": "butyl"}, "equation": "R–SH → RS* + ½ H₂", "notation": "* marks what is on the face, and a negative energy is downhill from the clean face and the gas. A tilt is from the face's normal, and the thickness runs from the clean face's highest atom to each molecule's highest, both other than H, and is averaged over the cell's molecules. The change of work function is that of the vacuum level over the face, against that under the slab.", "layers": [{"molecules_per_nm²": 4.72, "area_per_molecule_Å²": 21.2, "molecules_in_the_cell": 1, "k_points": "9×10", "energy_of_the_equation_per_molecule_eV": {"rev-vdW-DF2": -2.65, "r²SCAN+rVV10": -2.8, "optB88-vdW": -2.68, "BEEF-vdW": -2.27}, "energy_per_area_in_rev-vdW-DF2_eV_per_nm²": -12.5, "change_of_work_function_eV": {"rev-vdW-DF2": -1.99, "r²SCAN+rVV10": -2.11, "optB88-vdW": -1.95, "BEEF-vdW": -1.89}, "work_function_of_the_clean_slab_eV": {"rev-vdW-DF2": 5.1, "r²SCAN+rVV10": 5.02, "optB88-vdW": 5.07, "BEEF-vdW": 5.07}, "tilt_of_each_tail_degrees": [40], "thickness_Å": 6.4, "gauche_bonds_within_the_cell's_tails": 0, "each_molecule's_bonds_to_the_face_Å": ["S–W 2.48, S–W 2.49, S–W 2.53"], "packings_relaxed_with_the_potential": 52, "DFT's_other_packings_above_it_eV_per_molecule": [0.06, 0.07]}, {"molecules_per_nm²": 4.04, "area_per_molecule_Å²": 24.7, "molecules_in_the_cell": 2, "k_points": "5×8", "energy_of_the_equation_per_molecule_eV": {"rev-vdW-DF2": -2.67, "r²SCAN+rVV10": -2.86, "optB88-vdW": -2.68, "BEEF-vdW": -2.32}, "energy_per_area_in_rev-vdW-DF2_eV_per_nm²": -10.8, "change_of_work_function_eV": {"rev-vdW-DF2": -2.17, "r²SCAN+rVV10": -2.29, "optB88-vdW": -2.13, "BEEF-vdW": -2.06}, "work_function_of_the_clean_slab_eV": {"rev-vdW-DF2": 5.1, "r²SCAN+rVV10": 5.02, "optB88-vdW": 5.07, "BEEF-vdW": 5.07}, "tilt_of_each_tail_degrees": [58, 43], "thickness_Å": 6.0, "gauche_bonds_within_the_cell's_tails": 0, "each_molecule's_bonds_to_the_face_Å": ["S–W 2.42, S–W 2.46, S–W 2.47", "S–W 2.42, S–W 2.42, S–W 2.46"], "packings_relaxed_with_the_potential": 78, "DFT's_other_packings_above_it_eV_per_molecule": [0.02, 0.14]}, {"molecules_per_nm²": 3.54, "area_per_molecule_Å²": 28.3, "molecules_in_the_cell": 1, "k_points": "7×9", "energy_of_the_equation_per_molecule_eV": {"rev-vdW-DF2": -2.7, "r²SCAN+rVV10": -2.87, "optB88-vdW": -2.71, "BEEF-vdW": -2.32}, "energy_per_area_in_rev-vdW-DF2_eV_per_nm²": -9.5, "change_of_work_function_eV": {"rev-vdW-DF2": -1.75, "r²SCAN+rVV10": -1.86, "optB88-vdW": -1.71, "BEEF-vdW": -1.65}, "work_function_of_the_clean_slab_eV": {"rev-vdW-DF2": 5.06, "r²SCAN+rVV10": 5.01, "optB88-vdW": 5.05, "BEEF-vdW": 5.05}, "tilt_of_each_tail_degrees": [60], "thickness_Å": 5.2, "gauche_bonds_within_the_cell's_tails": 0, "each_molecule's_bonds_to_the_face_Å": ["S–W 2.47, S–W 2.48, S–W 2.51"], "packings_relaxed_with_the_potential": 61, "DFT's_other_packings_above_it_eV_per_molecule": [0.05, 0.09]}], "between_the_densities": {"molecules_per_nm²_with_the_lowest_energy_per_molecule": {"rev-vdW-DF2": 3.54, "r²SCAN+rVV10": 3.54, "optB88-vdW": 3.54, "BEEF-vdW": 4.04}, "one_density_is_within_0.05_eV_of_the_lowest_in_every_method": true, "energy_of_each_added_molecule_eV": {"from 3.54 to 4.04 per nm²": {"rev-vdW-DF2": -2.5, "r²SCAN+rVV10": -2.8, "optB88-vdW": -2.5, "BEEF-vdW": -2.4}, "from 4.04 to 4.72 per nm²": {"rev-vdW-DF2": -2.5, "r²SCAN+rVV10": -2.5, "optB88-vdW": -2.6, "BEEF-vdW": -2.0}}, "note": "An added molecule's energy is a small difference between two layers, which magnifies their errors several times."}, "structure_of_one_layer": {"molecules_per_nm²": 4.72, "cell_Å": [[0.913, 5.162, 0.0], [-3.65, 2.581, 0.0], [0.0, 0.0, 30.0]], "atoms_Å": ["W -2.74 3.87 1.00 held", "W -1.83 5.16 3.24 held", "W -1.82 1.28 5.48", "W -0.91 2.57 7.69", "W 0.00 3.87 1.00 held", "W 0.00 0.00 3.24 held", "W -2.73 3.87 5.48", "W -1.81 5.16 7.66", "W -1.83 1.29 1.00 held", "W -0.91 2.58 3.24 held", "W 0.00 3.87 5.49", "W -3.63 2.58 7.70", "S -4.98 1.58 9.52", "C -6.01 2.22 10.98", "C -5.42 1.80 12.31", "C -4.15 2.55 12.70", "C -3.63 2.16 14.09", "H -7.01 1.80 10.80", "H -6.04 3.31 10.86", "H -6.19 1.95 13.09", "H -5.22 0.71 12.30", "H -3.37 2.37 11.94", "H -4.35 3.64 12.67", "H -4.36 2.45 14.87", "H -2.67 2.65 14.32", "H -3.48 1.07 14.16"]}, "run_times": ["rev-vdW-DF2 relaxation of a molecule in VASP, with the learned potential PET-MAD-S choosing the steps, 2 runs (15 atoms): 190 to 277 s each on 32 vCPUs (AMD EPYC).", "single points of a molecule in VASP, in rev-vdW-DF2, optB88-vdW, BEEF-vdW (15 atoms): 207 s on 32 vCPUs (Intel Xeon).", "single points of a molecule in VASP, in r²SCAN+rVV10 (15 atoms): 176 s on 32 vCPUs (Intel Xeon).", "rev-vdW-DF2 relaxation of a molecule in VASP, with the learned potential PET-MAD-S choosing the steps (2 atoms): 160 s on 8 vCPUs (AMD EPYC).", "single points of a molecule in VASP, in rev-vdW-DF2, optB88-vdW, BEEF-vdW (2 atoms): 206 s on 8 vCPUs (AMD EPYC).", "single points of a molecule in VASP, in r²SCAN+rVV10 (2 atoms): 183 s on 8 vCPUs (AMD EPYC).", "search over packings with the learned potential PET-MAD-S and D3, 2 runs (26 to 30 atoms): 114 to 137 s each on 16 vCPUs (AMD EPYC).", "rev-vdW-DF2 relaxation in VASP, with the learned potential PET-MAD-S choosing the steps, 16 runs (12 to 30 atoms): 640 to 2,466 s each on 16 vCPUs (AMD EPYC, Intel Xeon).", "single points in VASP, in rev-vdW-DF2, optB88-vdW, BEEF-vdW, 11 runs (12 to 30 atoms): 1,284 to 3,481 s each on 16 vCPUs (AMD EPYC, Intel Xeon).", "single points in VASP, in r²SCAN+rVV10, 6 runs (12 to 56 atoms): 1,791 to 6,340 s each on 32 vCPUs (AMD EPYC, Intel Xeon).", "single points in VASP, in rev-vdW-DF2, with spin, 2 runs (26 to 30 atoms): 530 to 645 s each on 16 vCPUs (AMD EPYC, Intel Xeon).", "search over packings with the learned potential PET-MAD-S and D3 (56 atoms): 395 s on 32 vCPUs (AMD EPYC).", "rev-vdW-DF2 relaxation in VASP, with the learned potential PET-MAD-S choosing the steps, 3 runs (56 atoms): 3,750 to 4,124 s each on 32 vCPUs (AMD EPYC).", "single points in VASP, in rev-vdW-DF2, optB88-vdW, BEEF-vdW, 3 runs (56 atoms): 2,240 to 2,970 s each on 32 vCPUs (AMD EPYC, Intel Xeon).", "single points in VASP, in rev-vdW-DF2, with spin (56 atoms): 759 s on 32 vCPUs (AMD EPYC)."]}